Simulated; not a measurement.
{"series": "Co clusters on bare TiN(100)", "what_changes": "the number of atoms", "about": "These values are gathered from the members' own records, and the series may have further members that aren't given here. A pair of members is compared in the methods that have both. The methods disagree on it if two put it in opposite orders, each by more than any stated margin, and it's otherwise too close to tell if one is within that margin. Signs are counted likewise. A percentage is null where the mean size is within the margin. Agreement between methods doesn't show that they're right.", "quantities": [{"quantity": "binding of the last atom, against a lone adatom, in eV", "methods_and_checks": ["Slab DFT in our DFT code, on the lowest flat and heaped clusters that a search with learned potentials and DFT found. Each semilocal method relaxed those, and any hybrid's or VASP's values are single points. A positive binding is a gain. One that breaks or much stretches a bond of the slab counts as reacted, and is used only where no other was found, or where most clusters react. A cluster is heaped if an atom sits on top of others, or stands over 1.2 Å above one and clearly further from the slab, so an upright one counts. Any other is called flat, and can be tilted, puckered or even three-dimensional. Either may be a saddle. This method missed our own marks against measurements. In r²SCAN+rVV10, dimers' binding on metals had a median error of 47% (0.09 eV; always guessing the measured median gives 34%), too strong in 6 of 14, with the right sign in 10 of 11 changes over 0.1 eV. Lone atoms' binding, nearly all on metals, had a median error of 26% (0.53 eV; always guessing the measured median gives 15%), too strong in 21 of 26, with the right sign in 48 of 62 changes over 0.1 eV. Whether the flat cluster of six is the lower gave the observed wetting in 50 of 59 pairs, and wrongly said 'wets' in 9 and 'does not wet' in 0, while guessing that metals alone are wetted gets 50. No nitride, silica or passivated face was among these. The search can miss a form's lowest cluster, and the slab, its mesh or a sheet's cell can be too small. A search of twice the effort from another seed, on 25 random pairs whose surface mostly stays intact, ended over 0.1 eV lower for 8 of 129 structures and as much higher for 1 (by at most 1.2 eV, or 11% of that one's binding against free atoms). It found 6 forms that the first hadn't, and missed 3. With a denser mesh (and a metal one layer thicker) or a wider sheet, the binding per atom of 12 clusters of four against free atoms moved by at most 0.09 eV (2%). Heaped less flat moved by at most 0.11 eV (10% of its mean size), but for one case whose new search missed the lowest heap, by 2.0 eV."], "members": [{"member": "2 atoms", "r²SCAN+rVV10": 1.12, "RPBE": 1.27}, {"member": "3 atoms", "r²SCAN+rVV10": 1.19, "RPBE": 1.06}, {"member": "4 atoms", "r²SCAN+rVV10": 1.52, "RPBE": 1.59}, {"member": "5 atoms", "note": "Its own record lists doubts.", "r²SCAN+rVV10": 2.04, "RPBE": 2.09}, {"member": "6 atoms", "note": "Its own record lists doubts.", "r²SCAN+rVV10": 1.51, "RPBE": 1.4}], "agreement": {"margin": 0.05, "RPBE against r²SCAN+rVV10": {"on_each_member's_sign": {"agree": 5, "disagree": 0}, "on_each_pair's_order": {"agree": 8, "disagree": 1, "too_close_to_tell": 1}, "mean_difference": 0.006, "mean_absolute_difference_as_percent_of_the_mean_size": 6.9, "mean_absolute_difference_in_changes_between_members_as_percent_of_their_mean_size": 34.1}}}, {"quantity": "energy per atom over the bulk metal, in eV", "methods_and_checks": ["Slab DFT in our DFT code, on the lowest flat and heaped clusters that a search with learned potentials and DFT found. Each semilocal method relaxed those, and any hybrid's or VASP's values are single points. A positive binding is a gain. One that breaks or much stretches a bond of the slab counts as reacted, and is used only where no other was found, or where most clusters react. A cluster is heaped if an atom sits on top of others, or stands over 1.2 Å above one and clearly further from the slab, so an upright one counts. Any other is called flat, and can be tilted, puckered or even three-dimensional. Either may be a saddle. This method missed our own marks against measurements. In r²SCAN+rVV10, dimers' binding on metals had a median error of 47% (0.09 eV; always guessing the measured median gives 34%), too strong in 6 of 14, with the right sign in 10 of 11 changes over 0.1 eV. Lone atoms' binding, nearly all on metals, had a median error of 26% (0.53 eV; always guessing the measured median gives 15%), too strong in 21 of 26, with the right sign in 48 of 62 changes over 0.1 eV. Whether the flat cluster of six is the lower gave the observed wetting in 50 of 59 pairs, and wrongly said 'wets' in 9 and 'does not wet' in 0, while guessing that metals alone are wetted gets 50. No nitride, silica or passivated face was among these. The search can miss a form's lowest cluster, and the slab, its mesh or a sheet's cell can be too small. A search of twice the effort from another seed, on 25 random pairs whose surface mostly stays intact, ended over 0.1 eV lower for 8 of 129 structures and as much higher for 1 (by at most 1.2 eV, or 11% of that one's binding against free atoms). It found 6 forms that the first hadn't, and missed 3. With a denser mesh (and a metal one layer thicker) or a wider sheet, the binding per atom of 12 clusters of four against free atoms moved by at most 0.09 eV (2%). Heaped less flat moved by at most 0.11 eV (10% of its mean size), but for one case whose new search missed the lowest heap, by 2.0 eV."], "members": [{"member": "2 atoms", "r²SCAN+rVV10": 2.01, "RPBE": 1.86}, {"member": "3 atoms", "r²SCAN+rVV10": 1.8, "RPBE": 1.72}, {"member": "4 atoms", "r²SCAN+rVV10": 1.61, "RPBE": 1.51}, {"member": "5 atoms", "note": "Its own record lists doubts.", "r²SCAN+rVV10": 1.39, "RPBE": 1.29}, {"member": "6 atoms", "note": "Its own record lists doubts.", "r²SCAN+rVV10": 1.34, "RPBE": 1.26}], "agreement": {"margin": 0.04, "RPBE against r²SCAN+rVV10": {"on_each_member's_sign": {"agree": 5, "disagree": 0}, "on_each_pair's_order": {"agree": 9, "disagree": 0, "too_close_to_tell": 1}, "mean_difference": -0.102, "mean_absolute_difference_as_percent_of_the_mean_size": 6.3, "mean_absolute_difference_in_changes_between_members_as_percent_of_their_mean_size": 9.1}}}, {"quantity": "heaped less flat, for the whole cluster (positive if flat is lower), in eV", "methods_and_checks": ["Slab DFT in our DFT code, on the lowest flat and heaped clusters that a search with learned potentials and DFT found. Each semilocal method relaxed those, and any hybrid's or VASP's values are single points. A positive binding is a gain. One that breaks or much stretches a bond of the slab counts as reacted, and is used only where no other was found, or where most clusters react. A cluster is heaped if an atom sits on top of others, or stands over 1.2 Å above one and clearly further from the slab, so an upright one counts. Any other is called flat, and can be tilted, puckered or even three-dimensional. Either may be a saddle. This method missed our own marks against measurements. In r²SCAN+rVV10, dimers' binding on metals had a median error of 47% (0.09 eV; always guessing the measured median gives 34%), too strong in 6 of 14, with the right sign in 10 of 11 changes over 0.1 eV. Lone atoms' binding, nearly all on metals, had a median error of 26% (0.53 eV; always guessing the measured median gives 15%), too strong in 21 of 26, with the right sign in 48 of 62 changes over 0.1 eV. Whether the flat cluster of six is the lower gave the observed wetting in 50 of 59 pairs, and wrongly said 'wets' in 9 and 'does not wet' in 0, while guessing that metals alone are wetted gets 50. No nitride, silica or passivated face was among these. The search can miss a form's lowest cluster, and the slab, its mesh or a sheet's cell can be too small. A search of twice the effort from another seed, on 25 random pairs whose surface mostly stays intact, ended over 0.1 eV lower for 8 of 129 structures and as much higher for 1 (by at most 1.2 eV, or 11% of that one's binding against free atoms). It found 6 forms that the first hadn't, and missed 3. With a denser mesh (and a metal one layer thicker) or a wider sheet, the binding per atom of 12 clusters of four against free atoms moved by at most 0.09 eV (2%). Heaped less flat moved by at most 0.11 eV (10% of its mean size), but for one case whose new search missed the lowest heap, by 2.0 eV."], "members": [{"member": "3 atoms", "r²SCAN+rVV10": 0.25, "RPBE": -0.02}, {"member": "4 atoms", "r²SCAN+rVV10": 0.06, "RPBE": -0.03}, {"member": "5 atoms", "note": "Its own record lists doubts.", "r²SCAN+rVV10": -0.73, "RPBE": -1.05}, {"member": "6 atoms", "note": "Its own record lists doubts.", "r²SCAN+rVV10": -0.81, "RPBE": -1.02}], "agreement": {"margin": 0.05, "RPBE against r²SCAN+rVV10": {"on_each_member's_sign": {"agree": 2, "disagree": 0, "too_close_to_tell": 2}, "on_each_pair's_order": {"agree": 4, "disagree": 0, "too_close_to_tell": 2}, "mean_difference": -0.223, "mean_absolute_difference_as_percent_of_the_mean_size": 48.1, "mean_absolute_difference_in_changes_between_members_as_percent_of_their_mean_size": 18.9}}}]}